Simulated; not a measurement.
{"formula": "PdSnS3", "space_group": "C2/m", "property": "orbital make-up of the electronic states", "method": {"name": "r²SCAN+rVV10, with Löwdin's projections of the states", "program": "our DFT code", "known_error": "In our tests on 61 crystals, our DFT code and VASP agreed within 0.05 eV on a centre and 1 point on a share nine times in ten, but another choice of orbitals often changes a share by 10 to 60% of itself, and typically moves a centre by 0.1 eV, or by 0.3 for an early metal's d and 0.7 for a metal's p."}, "notes": ["Our DFT code projects the states on free atoms' orbitals, made orthogonal by Löwdin's method, and our own script averages over energy, so counts and shares are approximate.", "A shell's centre is the mean energy of the middle 80% of its filled states, over all its element's atoms, and its marks are the means around their 10% and 90% points. Its count includes its share of the bonds, so a formally empty shell has one too.", "Energies are from the valence-band top, and states are counted down to −12 eV, or −17 for Sn 5s, Sn 5p and S 3p. A shell may have gaps between its marks, so its centre is a mean and needn't be a level. Weight in a distant band can pull a mark far out, and the centre too.", "The shares of the highest filled and the lowest empty state are means over any states that are degenerate with them. Those within 0.3 eV can differ, since a flatter band nearby can outweigh that state.", "The rest of the states lies in shells that aren't named, such as most elements' outer s, or in no orbital, as between the atoms. Most metals' empty p shells aren't projected on, so their neighbours' counts and shares take in part of that weight.", "These states are calculated without spin–orbit coupling, which would split Sn 5p.", "The remaining notes are on the crystal's structure and ground state.", "The gap in r²SCAN+rVV10 is typically 20 to 30% too narrow, by our tests."], "structure": {"cell": {"a": 14.735, "b": 3.595, "c": 9.247, "beta": 107.76}, "sites": [["Pd", "4i", 0.1193, 0, 0.4732], ["Sn", "4i", 0.4127, 0, 0.1864], ["S", "4i", 0.1324, 0, 0.9915], ["S", "4i", 0.3184, 0, 0.3606], ["S", "4i", 0.4154, 0, 0.6992]], "relaxed_in": "r²SCAN+rVV10", "starting_structure": "a guess, made by putting other elements into another crystal's structure, and relaxing or resizing it with learned potentials"}, "values": {"filled_shells": {"Pd 4d": {"electrons_per_atom": 8.9, "centre_eV": -2.32, "lower_mark_eV": -4.8, "upper_mark_eV": -0.8}, "Sn 5s": {"electrons_per_atom": 1.2, "centre_eV": -8.49, "lower_mark_eV": -13.9, "upper_mark_eV": -4.6}, "Sn 5p": {"electrons_per_atom": 2.0, "centre_eV": null, "lower_mark_eV": null, "upper_mark_eV": -1.9}, "S 3p": {"electrons_per_atom": 4.5, "centre_eV": -2.88, "lower_mark_eV": -5.7, "upper_mark_eV": -0.8}}, "shares_within_0.3_eV_of_the_valence_band_top_percent": {"S 3p": 58, "Pd 4d": 37, "Sn 5p": 1, "the rest": 5}, "shares_within_0.3_eV_of_the_conduction_band_bottom_percent": {"S 3p": 47, "Pd 4d": 33, "Sn 5p": 7, "Sn 5s": 1, "the rest": 11}, "shares_of_the_highest_filled_state_percent": {"S 3p": 71, "Pd 4d": 27, "the rest": 2}, "shares_of_the_lowest_empty_state_percent": {"S 3p": 43, "Pd 4d": 35, "Sn 5p": 10, "Sn 5s": 1, "the rest": 12}}, "ground_state": {"method": "r²SCAN+rVV10", "program": "our DFT code", "energy_above_hull_meV_per_atom": 88, "magnetic_order": "none"}, "notes_on_the_results": {"notes": ["Part of Sn 5p lies far down, among the s bands, which pull its lower mark down to −13.0 eV, and can pull its centre too, which comes out at −5.89 eV, so neither is given as a value."]}, "run_times": {"this_property": ["Our DFT code, r²SCAN+rVV10 single point with density of states (10 atoms, 147 k-points, 1,792-point k-mesh for the density of states): 35 s on 16 vCPUs (AMD EPYC)."]}}